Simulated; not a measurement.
{"formula": "TaNb12Sb3", "space_group": "Pmmm", "property": "orbital make-up of the electronic states", "method": {"name": "r²SCAN, with Löwdin's projections of the states", "program": "our DFT code", "known_error": "In our tests on 61 crystals, our DFT code and VASP agreed within 0.05 eV on a centre and 1 point on a share nine times in ten, but another choice of orbitals often changes a share by 10 to 60% of itself, and typically moves a centre by 0.1 eV, or by 0.3 for an early metal's d and 0.7 for a metal's p."}, "notes": ["Our DFT code projects the states on free atoms' orbitals, made orthogonal by Löwdin's method, and our own script averages over energy, so counts and shares are approximate.", "A shell's centre is the mean energy of the middle 80% of its filled states, over all its element's atoms, and its marks are the means around their 10% and 90% points. Its count includes its share of the bonds, so a formally empty shell has one too.", "Energies are from the Fermi level, and states are counted down to −17 eV. A shell may have gaps between its marks, so its centre is a mean and needn't be a level. Weight in a distant band can pull a mark far out, and the centre too.", "Densities of states are of both spins, and are converged to about 5%, except beside narrow peaks and in dips. Those at the Fermi level are averaged over about 0.1 eV, so beside a steep edge they take in its tail.", "The rest of the states lies in shells that aren't named, such as most elements' outer s, or in no orbital, as between the atoms. Most metals' empty p shells aren't projected on, so their neighbours' counts and shares take in part of that weight.", "These states are calculated without spin–orbit coupling, which would split Sb 5p and Ta 5d."], "structure": {"cell": {"a": 5.282, "b": 5.287, "c": 10.555}, "sites": [["Ta", "1a", 0, 0, 0], ["Nb", "2k", 0.2435, 0.5, 0], ["Nb", "2l", 0.2519, 0.5, 0.5], ["Nb", "2s", 0.5, 0, 0.1209], ["Nb", "2s", 0.5, 0, 0.3742], ["Nb", "4u", 0, 0.2463, 0.2476], ["Sb", "1c", 0, 0, 0.5], ["Sb", "2t", 0.5, 0.5, 0.2496]], "relaxed_in": "r²SCAN", "starting_structure": "a guess, made by putting other elements into another crystal's structure, and relaxing or resizing it with learned potentials"}, "values": {"filled_shells": {"Ta 5d": {"electrons_per_atom": 3.8, "centre_eV": -1.89, "lower_mark_eV": -3.2, "upper_mark_eV": -0.5}, "Nb 4d": {"electrons_per_atom": 4.4, "centre_eV": -1.91, "lower_mark_eV": -4.4, "upper_mark_eV": -0.4}, "Sb 5s": {"electrons_per_atom": 1.3, "centre_eV": -10.68, "lower_mark_eV": -11.0, "upper_mark_eV": -8.1}, "Sb 5p": {"electrons_per_atom": 3.3, "centre_eV": -4.26, "lower_mark_eV": -5.5, "upper_mark_eV": -1.8}}, "states_at_the_fermi_level_per_eV_per_atom": 0.53, "mean_states_per_eV_per_atom_in_ranges_from_the_fermi_level": {"−1.5 to 0 eV": 1.09, "−0.3 to 0 eV": 0.93, "0 to 0.3 eV": 0.44, "0 to 1.5 eV": 0.55}, "shares_at_the_fermi_level_percent": {"Nb 4d": 84, "Ta 5d": 4, "Sb 5p": 2, "Sb 5s": 1, "the rest": 9}, "states_at_the_fermi_level_per_eV_per_atom_of_its_element": {"Ta 5d": 0.36, "Nb 4d": 0.59, "Sb 5s": 0.015, "Sb 5p": 0.062}}, "ground_state": {"method": "r²SCAN", "program": "our DFT code", "energy_above_hull_meV_per_atom": 0, "magnetic_order": "none"}, "notes_on_the_results": {"notes": ["Within 1.5 eV of the Fermi level the density of states, per eV and atom and averaged over about 0.1 eV, is highest (1.26) at −1.15 eV. Within 1.5 eV of the Fermi level it is lowest (0.44) at +0.10 eV."]}, "run_times": {"this_property": ["Our DFT code, r²SCAN single point with density of states (16 atoms, 196 k-points, 1,183-point k-mesh for the density of states): 59 s on 16 vCPUs (AMD EPYC)."]}}